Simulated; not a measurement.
{"series": "Paramagnetic pairs with Ga on a site of Hf in Hf₀.₅Zr₀.₅O₂ in hafnia's polar orthorhombic form, with Hf and Zr in alternate (001) planes, at the charge +1", "what_changes": "its partner (a small v is a vacancy)", "about": "These values are gathered from the members' own records, and the series may have further members that aren't given here. A pair of members is compared in the methods that have both. The methods disagree on it if two put it in opposite orders, each by more than any stated margin, and it's otherwise too close to tell if one is within that margin. Signs are counted likewise. A percentage is null where the mean size is within the margin. Agreement between methods doesn't show that they're right.", "quantities": [{"quantity": "the principal hyperfine coupling of ¹⁷⁷Hf, for the shell and along the axis where it's largest in HSE06, in MHz", "methods_and_checks": ["These are calculated by DFT in VASP, in HSE06, a dielectric-dependent PBE0, r²SCAN and PBEsol, all at HSE06's static structure, with no spin–orbit coupling. Even in the hybrids, a small isotropic part can be off by tens of per cent or more for that reason, as each record's tests on radicals show. Each cell has one k-point. For the same spin density a coupling goes as 1/S. Against measured couplings, HSE06's median error in size was 7% for nuclei other than transition-metal guests' own, which passed our check, and 39% for those, which missed it: d³ and d⁵ ions were too small, and the d⁷ and d⁸ ions of Co, Ni and Cu too large."], "members": [{"member": "F_O, S = 1/2", "note": "on site 2 of O's 4 kinds (2 Hf and 1 Zr at a mean 2.11 Å in the crystal); a small coupling of Zr is rough; perhaps not the lowest state", "HSE06": -11.5, "DD-PBE0": -11.4, "r²SCAN": -12.1, "PBEsol": -11.1}, {"member": "H_i, S = 1/2", "note": "a small coupling of Zr is rough; perhaps not the lowest state", "HSE06": -27.1, "DD-PBE0": -25.7, "r²SCAN": -25.3, "PBEsol": -20.6}, {"member": "N_O, S = 1/2", "note": "on site 2 of O's 4 kinds (2 Hf and 1 Zr at a mean 2.11 Å in the crystal); a small coupling of Zr is rough", "HSE06": 26.8, "DD-PBE0": 27.5, "r²SCAN": 27.6, "PBEsol": 30.3}, {"member": "Ta_Hf, S = 1/2", "note": "a small coupling of Zr is rough; perhaps not the lowest state", "HSE06": -12.6, "DD-PBE0": -12.2, "r²SCAN": -12.6, "PBEsol": -10.6}], "agreement": {"margin": 1.0, "all methods": {"on_each_member's_sign": {"agree": 4, "disagree": 0}, "on_each_pair's_order": {"agree": 5, "disagree": 0, "too_close_to_tell": 1}}, "DD-PBE0 against HSE06": {"on_each_member's_sign": {"agree": 4, "disagree": 0}, "on_each_pair's_order": {"agree": 5, "disagree": 0, "too_close_to_tell": 1}, "mean_difference": 0.65, "mean_absolute_difference_as_percent_of_the_mean_size": 3.3, "mean_absolute_difference_in_changes_between_members_as_percent_of_their_mean_size": 2.6}, "r²SCAN against HSE06": {"on_each_member's_sign": {"agree": 4, "disagree": 0}, "on_each_pair's_order": {"agree": 5, "disagree": 0, "too_close_to_tell": 1}, "mean_difference": 0.5, "mean_absolute_difference_as_percent_of_the_mean_size": 4.1, "mean_absolute_difference_in_changes_between_members_as_percent_of_their_mean_size": 4.9}, "PBEsol against HSE06": {"on_each_member's_sign": {"agree": 4, "disagree": 0}, "on_each_pair's_order": {"agree": 5, "disagree": 0, "too_close_to_tell": 1}, "mean_difference": 3.1, "mean_absolute_difference_as_percent_of_the_mean_size": 15.9, "mean_absolute_difference_in_changes_between_members_as_percent_of_their_mean_size": 12.2}}}, {"quantity": "the principal hyperfine coupling of ¹⁷O, for the shell and along the axis where it's largest in HSE06, in MHz", "methods_and_checks": ["These are calculated by DFT in VASP, in HSE06, a dielectric-dependent PBE0, r²SCAN and PBEsol, all at HSE06's static structure, with no spin–orbit coupling. Even in the hybrids, a small isotropic part can be off by tens of per cent or more for that reason, as each record's tests on radicals show. Each cell has one k-point. For the same spin density a coupling goes as 1/S. Against measured couplings, HSE06's median error in size was 7% for nuclei other than transition-metal guests' own, which passed our check, and 39% for those, which missed it: d³ and d⁵ ions were too small, and the d⁷ and d⁸ ions of Co, Ni and Cu too large."], "members": [{"member": "F_O, S = 1/2", "note": "on site 2 of O's 4 kinds (2 Hf and 1 Zr at a mean 2.11 Å in the crystal); a small coupling of Zr is rough; perhaps not the lowest state", "HSE06": -313.0, "DD-PBE0": -305.0, "r²SCAN": -342.0, "PBEsol": -211.0}, {"member": "H_i, S = 1/2", "note": "a small coupling of Zr is rough; perhaps not the lowest state", "HSE06": -229.0, "DD-PBE0": -220.0, "r²SCAN": -244.0, "PBEsol": -172.0}, {"member": "N_O, S = 1/2", "note": "on site 2 of O's 4 kinds (2 Hf and 1 Zr at a mean 2.11 Å in the crystal); a small coupling of Zr is rough", "HSE06": -56.2, "DD-PBE0": -55.5, "r²SCAN": -65.4, "PBEsol": -51.1}, {"member": "Ta_Hf, S = 1/2", "note": "a small coupling of Zr is rough; perhaps not the lowest state", "HSE06": -293.0, "DD-PBE0": -281.0, "r²SCAN": -308.0, "PBEsol": -196.0}], "agreement": {"margin": 1.0, "all methods": {"on_each_member's_sign": {"agree": 4, "disagree": 0}, "on_each_pair's_order": {"agree": 6, "disagree": 0}}, "DD-PBE0 against HSE06": {"on_each_member's_sign": {"agree": 4, "disagree": 0}, "on_each_pair's_order": {"agree": 6, "disagree": 0}, "mean_difference": 7.43, "mean_absolute_difference_as_percent_of_the_mean_size": 3.3, "mean_absolute_difference_in_changes_between_members_as_percent_of_their_mean_size": 4.2}, "r²SCAN against HSE06": {"on_each_member's_sign": {"agree": 4, "disagree": 0}, "on_each_pair's_order": {"agree": 6, "disagree": 0}, "mean_difference": -17.1, "mean_absolute_difference_as_percent_of_the_mean_size": 7.7, "mean_absolute_difference_in_changes_between_members_as_percent_of_their_mean_size": 7.1}, "PBEsol against HSE06": {"on_each_member's_sign": {"agree": 4, "disagree": 0}, "on_each_pair's_order": {"agree": 6, "disagree": 0}, "mean_difference": 65.3, "mean_absolute_difference_as_percent_of_the_mean_size": 29.3, "mean_absolute_difference_in_changes_between_members_as_percent_of_their_mean_size": 39.6}}}, {"quantity": "the principal hyperfine coupling of ⁹¹Zr, for the shell and along the axis where it's largest in HSE06, in MHz", "methods_and_checks": ["These are calculated by DFT in VASP, in HSE06, a dielectric-dependent PBE0, r²SCAN and PBEsol, all at HSE06's static structure, with no spin–orbit coupling. Even in the hybrids, a small isotropic part can be off by tens of per cent or more for that reason, as each record's tests on radicals show. Each cell has one k-point. For the same spin density a coupling goes as 1/S. Against measured couplings, HSE06's median error in size was 7% for nuclei other than transition-metal guests' own, which passed our check, and 39% for those, which missed it: d³ and d⁵ ions were too small, and the d⁷ and d⁸ ions of Co, Ni and Cu too large."], "members": [{"member": "F_O, S = 1/2", "note": "on site 2 of O's 4 kinds (2 Hf and 1 Zr at a mean 2.11 Å in the crystal); a small coupling of Zr is rough; perhaps not the lowest state", "HSE06": 9.06, "DD-PBE0": 8.54, "r²SCAN": 8.94, "PBEsol": 7.77}, {"member": "H_i, S = 1/2", "note": "a small coupling of Zr is rough; perhaps not the lowest state", "HSE06": 8.24, "DD-PBE0": 7.79, "r²SCAN": 7.51, "PBEsol": 6.39}, {"member": "N_O, S = 1/2", "note": "on site 2 of O's 4 kinds (2 Hf and 1 Zr at a mean 2.11 Å in the crystal); a small coupling of Zr is rough", "HSE06": -24.0, "DD-PBE0": -25.3, "r²SCAN": -23.9, "PBEsol": -28.3}, {"member": "Ta_Hf, S = 1/2", "note": "a small coupling of Zr is rough; perhaps not the lowest state", "HSE06": 5.81, "DD-PBE0": 5.69, "r²SCAN": 4.96, "PBEsol": 4.2}], "agreement": {"margin": 1.0, "all methods": {"on_each_member's_sign": {"agree": 4, "disagree": 0}, "on_each_pair's_order": {"agree": 5, "disagree": 0, "too_close_to_tell": 1}}, "DD-PBE0 against HSE06": {"on_each_member's_sign": {"agree": 4, "disagree": 0}, "on_each_pair's_order": {"agree": 5, "disagree": 0, "too_close_to_tell": 1}, "mean_difference": -0.598, "mean_absolute_difference_as_percent_of_the_mean_size": 5.1, "mean_absolute_difference_in_changes_between_members_as_percent_of_their_mean_size": 3.6}, "r²SCAN against HSE06": {"on_each_member's_sign": {"agree": 4, "disagree": 0}, "on_each_pair's_order": {"agree": 5, "disagree": 0, "too_close_to_tell": 1}, "mean_difference": -0.4, "mean_absolute_difference_as_percent_of_the_mean_size": 3.8, "mean_absolute_difference_in_changes_between_members_as_percent_of_their_mean_size": 3.4}, "PBEsol against HSE06": {"on_each_member's_sign": {"agree": 4, "disagree": 0}, "on_each_pair's_order": {"agree": 5, "disagree": 0, "too_close_to_tell": 1}, "mean_difference": -2.26, "mean_absolute_difference_as_percent_of_the_mean_size": 19.2, "mean_absolute_difference_in_changes_between_members_as_percent_of_their_mean_size": 9.1}}}]}